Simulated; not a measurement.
{"formula": "LiLuF4", "space_group": "I4_1/a", "property": "relaxed structure and ground state", "method": {"name": "vdW-DF3-opt2", "program": "VASP 6.6.1", "in_general": "The crystal is relaxed with density functional theory in VASP, a plane-wave PAW code, using vdW-DF3-opt2, a nonlocal van der Waals functional, with spin. DFT starts from a learned potential's guess (PET-MAD or PET-OMat) where that lies near the starting structure, and from the starting structure too where the guess goes far. A few collinear magnetic orders are tried wherever a moment survives, and the relaxation keeps the starting symmetry unless such an order lowers it. All this is at 0 K, for perfectly ordered crystals, without zero-point energy, spin–orbit coupling or a Hubbard U. VASP gives the energies, forces and stresses, and our own optimiser moves the atoms and the cell, with the stress corrected for the finite cutoff."}, "structure": {"origin_choice": 2, "cell": {"a": 5.13, "c": 10.562}, "sites": [["Li", "4a", 0, 0.25, 0.125], ["Lu", "4b", 0, 0.25, 0.625], ["F", "16f", 0.1667, 0.0323, 0.7941]], "relaxed_in": "vdW-DF3-opt2", "starting_structure": "a guess, made by putting other elements into another crystal's structure, and relaxing or resizing it with learned potentials", "before_relaxation": {"space_group": "I4_1/a", "origin_choice": 2, "cell": {"a": 5.132, "c": 10.507}, "sites": [["Li", "4a", 0, 0.25, 0.125], ["Lu", "4b", 0, 0.25, 0.625], ["F", "16f", 0.1673, 0.0328, 0.7937]]}}, "values": {"volume_Å3_per_atom": 11.58, "density_g_per_cm3": 6.16, "formation_energy_eV_per_atom": -3.86, "band_gap_eV": 7.28, "least_direct_gap_eV": 7.34, "magnetic_order": "none"}, "notes_on_the_results": {"notes": ["Relaxed LiLuF₄: space group I4_1/a, 12 atoms in the primitive cell, 11.58 Å³ per atom, 6.16 g/cm³", "Neighbours: Li has 4 F at 1.89 Å [LiF₄ tetrahedron, angles 102 to 126°]. Lu has 8 F (4 at 2.21 and 4 at 2.27 Å) [LuF₈ triangular dodecahedron]. F has 1 Li at 1.89 Å and 2 Lu at 2.21 and 2.27 Å. The shortest Li–Lu distance is 3.63 Å, Li–Li 3.68 Å and Lu–Lu 3.68 Å.", "Formation energy: −3.860 eV per atom, from bcc Li (space group Im-3m), hcp Lu (space group P6_3/mmc) and F₂ molecules.", "Magnetism: no moments survive from a start with parallel spins.", "Band gap (vdW-DF3-opt2): 7.28 eV, indirect, from a point near k = (0.27, 0.22, 0.93) to Γ. The least direct gap is 7.34 eV, at Γ. Here k is in the reciprocal axes of the conventional cell."]}, "run_times": {"this_calculation": ["The learned potential PET-MAD, first guess at the structure, which DFT may not use (12 atoms): 15 s on 4 vCPUs (Intel Xeon).", "VASP, vdW-DF3-opt2 single point, 2 runs (12 atoms): 33 s (32 k-points, spin-polarised, light settings) and 95 s (128 k-points) on 16 vCPUs (AMD EPYC).", "The learned potential PET-OMat, finite-difference Hessian to precondition DFT's relaxation (12 atoms): 9 s on 4 vCPUs (Intel Xeon).", "VASP, vdW-DF3-opt2 relaxation (12 atoms, 32 k-points, 3 steps): 2.1 min on 16 vCPUs (AMD EPYC).", "VASP, vdW-DF3-opt2 single point with band energies (12 atoms, 75 k-points, bands at 99 k-points): 2.4 min on 16 vCPUs (AMD EPYC).", "Together these used 1.8 vCPU-hours."]}}